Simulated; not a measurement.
{"what": "One Ar atom of 50 eV hits fluorinated monoclinic HfO₂(-111), with 18.3 F per nm², after adding 6.1 HF per nm², along the normal, as an ion from a plasma would", "aimed_at": "point 1 of an evenly scattered sequence", "series": "Other records change one of the energy, the projectile, the angle, the aim and the surface.", "method": "Born–Oppenheimer dynamics on r²SCAN forces from plane-wave PAW DFT in VASP, at a cutoff of 400 eV, with the PAW files F_GW_new, Hf_sv_GW, O_GW_new, H_GW and Ar_GW, the Γ point, Gaussian smearing of 0.08 eV and no dipole correction. Our script moved the atoms by velocity Verlet, with a varying time step. The slab was relaxed in r²SCAN, to forces of 0.04 eV/Å, and starts at rest, with no thermal or zero-point motion. The Ar arrives as a neutral atom with 50 eV far from the surface, and stands for an ion that has been neutralised on its way in. The atoms at the slab's back are on weak springs, with friction and a mass of at least 16 daltons, so that they take up the shock as a deep solid would. Atoms over 4.6 Å to the side of the first contact have a weaker friction, which takes up what would have spread sideways, unless the projectile has touched them or they're off their sites. Spin-polarised states are tried as atoms come loose. They're also tried every 70 steps while a bond is broken. From 177 fs on, up to 32 more trials come every four steps while a recoil of B, C, N, O, S, Se, Mo or W that has been torn from its bonds has no moment, or has come back with a high spin (when a lower one is tried), and up to 20 of them every ten steps while a bond is broken and there's no spin. A torn recoil counts as loose. If a trial's state is lower, and the atom or group that gains the moment is loose, that gets the difference back as motion, having been pulled back by too high a state. Otherwise the difference is lost. Whatever comes clear of the slab is taken out of the cell, and its energy is corrected for the rest of its way by calculating it and the slab apart. The run ends 60 fs after the last atom had 1 eV or was on its way out, or at a limit of time or steps. It goes on for up to 510 fs after the hardest collision while a halogen, or a projectile heavier than He, is driven in and most of the energy is potential, since it may then rebound. This one reached its limit at 265 fs, and was continued while something was on its way out, for up to half as long again. If a bond has changed, an atom other than H is over 2 Å from its place, or the slab has gained or lost an atom, it's then relaxed with its back held, which is a sudden quench.", "surface": "The slab was cut from the bulk crystal, with 3 trilayers, of which the lowest is held. Some of the top layer's O were each exchanged for two F, at places that were sought with the learned potential PET-MAD and ranked in r²SCAN+rVV10. That layer is an oxyfluoride, with about a quarter of the F below the surface. Its back has the same ending, which is held too. The modified layer is the lowest of 12,333 structures that a search on learned potentials tried, of which r²SCAN+rVV10 in our DFT code relaxed and ranked the best. It needn't be the form that a plasma leaves. The cell is Hf₃₆O₄₈F₅₆H₈, over 131 Å², and 13.8 Å thick. Here only 45 atoms count as its back, and the rest are free. Before the impact, as judged by distance, 56 of the cell's 56 F atoms are already bonded to the host.", "known_errors": "This is one trajectory, and no yield or mean. The first collision changes smoothly with the aim and the energy, but what leaves and what damage stays can change wholly with a shift of a few tenths of an Å, as a real surface's vibrations would bring. The surface is undamaged, where one under a plasma is soon disordered. The electrons stay in their ground state, so an ion's neutralisation energy and any heating of the electrons are left out. Along the part of its path that lies no more than 1 Å outside the slab, Lindhard and Scharff's formula puts the projectile's loss to them at 6.6 eV (13% of its energy), which is only a rough guide for so slow an atom, and ignores the slab's gap, which should lessen it. The usual cells' sizes and frictions were tested with the learned potential NEP89 and a ZBL repulsion, on 780 impacts of Ar at 25 to 75 eV on 13 surfaces, against cells of about 800 to 1,500 atoms, which for the amorphous ones were wider but no deeper. The projectile's fate was the same in 97%, and the energy that it kept differed by a mean 0.4% of the impact's. Where either cell lost an atom off its top, both lost as many in about 70%. The counts of broken bonds differed by 28% of their mean. This sort of impact hasn't been checked against measurements.", "doubts": ["Some of these results are doubtful; see the notes after them."], "depths": "Depths count down from the host's top, which is the highest atom of its own elements in the slab at rest, outside any loose molecule, and are negative above that. Bonds are judged by distance.", "first_atoms_near_the_line_of_flight_in_r²SCAN": [{"atom": "H", "depth_Å": 2.18, "off_the_line_by_Å": 1.12, "bonded_to": "1 O", "its_shortest_bond_Å": 0.97, "Bader_charge_e": 0.7}, {"atom": "O", "depth_Å": 2.89, "off_the_line_by_Å": 0.58, "bonded_to": "2 Hf and 1 H", "its_shortest_bond_Å": 0.97, "Bader_charge_e": -1.32}, {"atom": "Hf", "depth_Å": 3.33, "off_the_line_by_Å": 1.45, "bonded_to": "3 O and 4 F", "its_shortest_bond_Å": 2.02, "Bader_charge_e": 2.77}, {"atom": "O", "depth_Å": 4.64, "off_the_line_by_Å": 1.56, "bonded_to": "4 Hf", "its_shortest_bond_Å": 2.12, "Bader_charge_e": -1.32}], "outcome_in_r²SCAN": "The Ar hasn't left by the end, when it's 0.5 Å above the host's top, with 5.5 eV of kinetic energy. Nothing leaves within 273 fs. An atom was still fast at the end, so the slab wasn't relaxed.", "the_trajectory_in_r²SCAN": {"fs": 273, "steps": 412, "the_projectile's_greatest_depth_Å": 3.55, "its_closest_approaches_Å": {"F": 1.82, "H": 1.53, "Hf": 1.75, "O": 1.49}, "greatest_kinetic_energy_of_one_of_the_slab's_atoms_eV": {"O": {"in_the_trajectory": 22.93, "from_a_head-on_collision_of_two_free_atoms": 40.84}, "Hf": {"in_the_trajectory": 4.77, "from_a_head-on_collision_of_two_free_atoms": 29.89}, "F": {"in_the_trajectory": 3.75, "from_a_head-on_collision_of_two_free_atoms": 43.68}, "H": {"in_the_trajectory": 3.01, "from_a_head-on_collision_of_two_free_atoms": 4.8}}, "where_the_energy_is_at_the_end_eV": {"the_motion_of_all_that_left": 0.0, "the_motion_of_all_that_stayed": 20.83, "potential_energy": 17.34, "taken_up_by_friction": 12.88, "lost_by_the_total's_error": -1.05}, "some_steps": {"columns": ["fs", "the projectile's depth, Å", "its kinetic energy, eV", "its nearest atom, Å", "the slab's kinetic energy, eV", "the potential energy, eV"], "rows": [[0.8, -3.5, 50.01, "F 3.26", 0.0, -0.01], [5.0, -2.85, 49.99, "F 2.92", 0.0, 0.01], [9.2, -2.2, 49.94, "F 2.71", 0.0, 0.06], [13.4, -1.55, 49.93, "F 2.64", 0.0, 0.08], [17.6, -0.9, 49.96, "F 2.74", 0.01, 0.04], [21.8, -0.25, 49.86, "F 2.60", 0.01, 0.14], [26.0, 0.4, 48.97, "H 2.08", 0.02, 1.0], [30.2, 1.05, 44.67, "H 1.61", 0.35, 4.95], [44.6, 2.49, 6.25, "Hf 1.75", 27.42, 16.33], [51.6, 2.76, 8.68, "Hf 2.01", 23.02, 18.3], [109.9, 3.54, 0.82, "H 2.34", 19.32, 27.91], [220.5, 1.56, 4.79, "H 2.46", 17.16, 19.2], [269.9, -0.36, 5.5, "H 2.32", 16.22, 16.57]]}}, "the_hardest_collision": {"about": "The step with the greatest force on the projectile, before anything had left. Its potential energy counts from the slab at rest and the projectile far away, and is a single point in each method on r²SCAN's structures.", "fs": 44.6, "depth_Å": 2.49, "nearest_atom": "Hf", "distance_Å": 1.75, "r²SCAN_force_eV_per_Å": 36.1, "the_projectile's_kinetic_energy_eV": 6.25, "potential_energy_eV": {"r²SCAN": 16.33, "r²SCAN+rVV10": 16.06, "PBEsol": 15.41, "RPBE": 17.39}, "the_methods'_spread": "1.98 eV, which is 4% of the impact's energy"}, "tests": [{"test": "The whole impact again in PBEsol, on the slab relaxed in that at the same lattice", "outcome": "The Ar hasn't left by the end, when it's 0.4 Å beneath the host's top, with 3.8 eV of kinetic energy. Nothing leaves within 303 fs. An atom was still fast at the end, so the slab wasn't relaxed.", "the_projectile's_greatest_depth_Å": 3.85, "the_fastest_recoil_eV": 22.52}, {"test": "The whole impact again in RPBE, on the slab relaxed in that at the same lattice", "note": "This one reached its limit at 340 fs, and was continued while something was on its way out, for up to half as long again.", "outcome": "The Ar is reflected, and keeps 2.67 eV (5.3% of its energy). Nothing else leaves within 403 fs. Once relaxed, atoms of the slab that have moved by over 1 Å: 2 Hf, 2 O, 9 F and 4 H (the deepest began 5.1 Å beneath the host's top), of which 1 took a like atom's place. The furthest move is 6.45 Å. Bonds between its remaining atoms that are broken: 5 Hf–F, 5 Hf–O, 1 O–H and 1 F–H. New ones: 5 Hf–O, 2 Hf–F, 1 O–H and 1 F–H (0.96 to 2.99 Å). Still in the cell, but no longer within a bond's length of the slab: HF.", "the_projectile's_greatest_depth_Å": 4.14, "the_fastest_recoil_eV": 23.62}], "starting_structure": {"about": "36 atoms at and beneath the first contact, relaxed in r²SCAN. All places are in Cartesian Å, with x and y from the aim, and z from the host's top. The line of flight crosses x = y = 0 at z = 3.59.", "cell": [[11.87, 0.0, 0.0], [-4.945, 11.033, 0.0], [0.0, 0.0, 27.8]], "r²SCAN_gap_on_these_k-points_eV": 4.97, "atoms": ["F 0.23 2.62 1.58", "F -3.47 -1.30 1.07", "F 1.71 -4.72 0.87", "F -3.65 3.45 0.46", "F 2.56 3.10 0.05", "Hf 0.52 3.63 0.00", "Hf -3.46 -2.43 -0.43", "F -1.75 -3.25 -0.52", "H 3.17 2.85 -0.83", "F -1.31 3.43 -0.91", "F 0.71 1.94 -1.31", "F 1.08 4.90 -1.45", "F -2.68 -1.05 -1.77", "F 3.83 2.59 -1.77", "H -0.16 -1.11 -2.18", "F -3.80 -3.42 -2.44", "F 2.31 0.24 -2.47", "F -3.18 3.93 -2.47", "F 3.32 -2.25 -2.49", "F -2.19 1.47 -2.52", "O -0.34 -0.48 -2.89", "F -0.96 -4.22 -3.09", "F -0.26 3.14 -3.26", "Hf 0.68 1.28 -3.33", "F 2.07 2.85 -3.52", "F 1.38 -4.45 -3.54", "F -4.26 -0.82 -3.67", "Hf -2.29 -0.27 -3.76", "Hf 3.45 -0.53 -4.01", "Hf -2.13 3.11 -4.07", "O -2.04 -2.25 -4.36", "F -3.49 1.57 -4.48", "F 2.11 -2.07 -4.49", "O -0.98 1.21 -4.64", "H 0.53 -2.88 -4.84", "O 1.72 0.50 -4.87"]}, "notes_on_the_results": {"doubts": ["The total energy rose by up to 1.05 eV (2% of the impact's energy).", "The run reached its limit of steps at 265 fs, and was stopped at 273, while an atom was still fast or loose or might rebound, so more might yet have happened."]}, "run_times": ["r²SCAN relaxation in VASP (148 atoms): 2,878 s on 32 vCPUs (AMD EPYC).", "single points of a free atom or molecule in VASP, in several spin states (r²SCAN) (1 atoms): 32 s on 16 vCPUs (AMD EPYC).", "a leg of a r²SCAN trajectory in VASP, 9 runs (149 atoms): 1,016 to 7,740 s each on 32 vCPUs (AMD EPYC, Intel Xeon).", "single points in VASP (r²SCAN, r²SCAN+rVV10, PBEsol, RPBE), 2 runs (148 to 149 atoms): 657 to 1,003 s each on 32 vCPUs (AMD EPYC).", "single points of a free atom or molecule in VASP, in several spin states (r²SCAN, r²SCAN+rVV10, PBEsol, RPBE) (1 atoms): 54 s on 16 vCPUs (AMD EPYC).", "r²SCAN single point in VASP, with Bader's charges by critic2 (148 atoms): 503 s on 32 vCPUs (AMD EPYC).", "PBEsol relaxation in VASP (148 atoms): 954 s on 32 vCPUs (Intel Xeon).", "single points of a free atom or molecule in VASP, in several spin states (PBEsol) (1 atoms): 13 s on 16 vCPUs (AMD EPYC).", "a leg of a PBEsol trajectory in VASP, 3 runs (149 atoms): 1,203 to 7,257 s each on 32 vCPUs (AMD EPYC, Intel Xeon).", "RPBE relaxation in VASP (148 atoms): 1,634 s on 32 vCPUs (Intel Xeon).", "single points of a free atom or molecule in VASP, in several spin states (RPBE) (1 atoms): 24 s on 16 vCPUs (AMD EPYC).", "a leg of a RPBE trajectory in VASP, 5 runs (149 atoms): 2,551 to 7,355 s each on 32 vCPUs (AMD EPYC).", "RPBE relaxation in VASP, after an impact (148 atoms): 3,150 s on 32 vCPUs (Intel Xeon)."]}